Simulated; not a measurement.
{"formula": "PaSe4Br6", "space_group": "P-1", "property": "effective masses", "method": {"name": "r²SCAN+rVV10 without spin–orbit coupling or phonons, as the bare bands' conductivity masses, averaged over each edge's carriers at 300 K", "program": "The DFT code and BoltzTraP2 26.3.1"}, "notes": ["A carrier's mass is the harmonic mean over directions.", "The distance to the next band is the least at one k-point, among the states within 0.1 eV of the edge.", "The moments are held in their order, which a real crystal may have lost at 300 K. Another order, even of nearly the same energy, can halve or double a heavy mass.", "Values are capped at 50 mₑ. A heavier mass is only rough, and the interpolation's noise can make it far too light.", "In reality an actinide's 5f bands are much changed by spin–orbit coupling and by correlation, which are left out, so the figures for any edge that is made of them are only a rough guide.", "The remaining notes are on the crystal's structure and ground state.", "Few compounds of Pa have been made, so a missing competing phase is likelier than usual.", "With spin–orbit coupling a gap in r²SCAN+rVV10 is usually too narrow, so it needn't be nearer the real one than the gap without.", "r²SCAN+rVV10 can choose the wrong magnetic order, or give one to a crystal that really has none."], "caution": "Some of these results are doubtful; see the notes after them.", "values": {"electron_mass_mₑ": 23, "electron_masses_by_direction_mₑ": {"at 4° from [111]": 9.4, "at 11° from [1−10]": "over 50", "at 10° from [11−1]": "over 50"}, "electron_density_of_states_mass_mₑ": 10, "effective_density_of_conduction_states_at_300_K_per_cm3": 8.5e+20, "distance_to_the_next_conduction_band_of_its_spin_eV": 0.0, "hole_mass_mₑ": 17, "hole_masses_by_direction_mₑ": {"at 14° from the normal to the bc plane": 14, "at 22° from [011]": 17, "at 19° from b": 25}, "hole_density_of_states_mass_mₑ": 9.5, "effective_density_of_valence_states_at_300_K_per_cm3": 7.3e+20, "distance_to_the_next_valence_band_of_its_spin_eV": 1.34}, "structure": {"cell": {"a": 6.589, "b": 6.775, "c": 8.453, "alpha": 93.03, "beta": 98.37, "gamma": 97.91}, "sites": [["Pa", "1a", 0, 0, 0], ["Se", "2i", 0.3076, 0.5291, 0.3567], ["Se", "2i", 0.3741, 0.2776, 0.5301], ["Br", "2i", 0.0823, 0.8284, 0.718], ["Br", "2i", 0.1966, 0.3484, 0.9287], ["Br", "2i", 0.3602, 0.9178, 0.1639]], "relaxed_in": "r²SCAN+rVV10", "starting_structure": "a guess, made by putting other elements into another crystal's structure, and relaxing or resizing it with learned potentials"}, "ground_state": {"method": "r²SCAN+rVV10", "program": "dft", "energy_above_hull_meV_per_atom": 10, "magnetic_order": "antiferromagnetic"}, "notes_on_the_results": {"notes": ["Electrons: 9.41 mₑ at 4° from [111], 58 at 11° from [1−10] and 110 at 10° from [11−1], with a harmonic mean of 22.6. Their density-of-states mass, with all bands and valleys, is 10.5 mₑ. At the edge's own wavevector, the next band of its spin lies 0.06 eV higher. Among the states within 0.1 eV of the edge, that vertical distance falls to zero.", "The gap of these bands, 0.49 eV, is well under HSE06's, 1.17, so their edges may be other states than the real ones, or have other shapes.", "The magnetic cell is twice as large as the crystal's primitive cell. That folds the bands, so the next band can be the same one, brought from another wavevector.", "The remaining notes are on the crystal's structure and ground state.", "The crystal's relaxation moved far from the starting structure.", "Each spin is spread over several atoms or lies between them. The spin density's absolute value adds up to 1.07 μB per formula unit, and the moments within atomic spheres, without their signs, to 0.54. The state that counts as parallel spins has a net moment of 1.00 μB per formula unit.", "In r²SCAN+rVV10, a gap as narrow as this crystal's is often half the real one, or less."], "on_the_method": {"known_error": "We have no test on magnets or on crystals of molecules or on bands as narrow as its electrons' and holes', whose masses depend strongly on the functional, and whose real carriers often hop as small polarons."}}, "run_times": {"this_property": ["r²SCAN+rVV10 single point with band energies, 4 runs (22 atoms, 63 k-points, spin-polarised): from 2.5 min (bands at 43 k-points) to 14 min (bands at 197 k-points) on 16 vCPUs (Intel Xeon), summing to 31 min.", "BoltzTraP2, band interpolation and Boltzmann transport (22 atoms, 22 bands, 200 irreducible k-points): 6 s on 16 vCPUs (AMD EPYC).", "Together these used 8.3 vCPU-hours."]}}